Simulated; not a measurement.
{"formula": "ZrNb6Cl18", "space_group": "R-3", "property": "orbital make-up of the electronic states", "method": {"name": "r²SCAN+rVV10, with Löwdin's projections of the states", "program": "our DFT code", "known_error": "In our tests on 61 crystals, our DFT code and VASP agreed within 0.05 eV on a centre and 1 point on a share nine times in ten, but another choice of orbitals often changes a share by 10 to 60% of itself, and typically moves a centre by 0.1 eV, or by 0.3 for an early metal's d and 0.7 for a metal's p."}, "notes": ["Our DFT code projects the states on free atoms' orbitals, made orthogonal by Löwdin's method, and our own script averages over energy, so counts and shares are approximate.", "A shell's centre is the mean energy of the middle 80% of its filled states, over all its element's atoms, and its marks are the means around their 10% and 90% points. Its count includes its share of the bonds, so a formally empty shell has one too.", "Energies are from the valence-band top, and states are counted down to −17 eV. A shell may have gaps between its marks, so its centre is a mean and needn't be a level. Weight in a distant band can pull a mark far out, and the centre too.", "The shares of the highest filled and the lowest empty state are means over any states that are degenerate with them. Those within 0.3 eV can differ, since a flatter band nearby can outweigh that state.", "The rest of the states lies in shells that aren't named, such as most elements' outer s, or in no orbital, as between the atoms. Most metals' empty p shells aren't projected on, so their neighbours' counts and shares take in part of that weight."], "caution": "The crystal's structure or ground state is in some doubt; see the notes after the results.", "values": {"filled_shells": {"Zr 4d": {"electrons_per_atom": 2.4, "centre_eV": null, "lower_mark_eV": null, "upper_mark_eV": -3.8}, "Nb 4d": {"electrons_per_atom": 3.8, "centre_eV": -3.31, "lower_mark_eV": null, "upper_mark_eV": -1.0}, "Cl 3p": {"electrons_per_atom": 5.3, "centre_eV": -4.56, "lower_mark_eV": -6.2, "upper_mark_eV": -3.1}}, "shares_within_0.3_eV_of_the_valence_band_top_percent": {"Nb 4d": 60, "Cl 3p": 35, "the rest": 5}, "shares_within_0.3_eV_of_the_conduction_band_bottom_percent": {"Zr 4d": 53, "Nb 4d": 28, "Cl 3p": 14, "the rest": 5}, "shares_of_the_highest_filled_state_percent": {"Nb 4d": 60, "Cl 3p": 36, "the rest": 4}, "shares_of_the_lowest_empty_state_percent": {"Zr 4d": 62, "Nb 4d": 21, "Cl 3p": 12, "the rest": 6}}, "structure": {"cell": {"a": 9.218, "c": 25.033}, "sites": [["Zr", "3a", 0, 0, 0], ["Nb", "18f", 0.0446, 0.1992, 0.5471], ["Cl", "18f", 0.0313, 0.2344, 0.9432], ["Cl", "18f", 0.0487, 0.2462, 0.1678], ["Cl", "18f", 0.0523, 0.2355, 0.3884]], "relaxed_in": "r²SCAN+rVV10", "starting_structure": "a guess, made by putting other elements into another crystal's structure, and relaxing or resizing it with learned potentials"}, "ground_state": {"method": "r²SCAN+rVV10", "program": "our DFT code", "energy_above_hull_meV_per_atom": 0, "magnetic_order": "none"}, "notes_on_the_results": {"notes": ["Part of Zr 4d lies far down, among the s bands, which pull its lower mark down to −14.1 eV, and can pull its centre too, which comes out at −5.84 eV, so neither is given as a value.", "Part of Nb 4d lies far down, among the s bands, which pull its lower mark down to −8.2 eV, so that isn't given as a value.", "The remaining notes are on the crystal's structure and ground state.", "At its size, the gap in r²SCAN+rVV10 is typically 20 to 40% too narrow, by our tests, and can be under half the real one."]}, "run_times": {"this_property": ["Our DFT code, r²SCAN+rVV10 single point with density of states (25 atoms, 4×4×4 k-mesh, 8×8×8 k-mesh for the density of states): 2.3 min on 16 vCPUs (Intel Xeon)."]}}